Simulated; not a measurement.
{"material": "R-3m CaCN₂(01-12) on R-3m KDyS₂(10-11)", "family": "junctions of semiconductors and insulators", "design": {"substrate": "KDyS2", "film": "CaCN2", "fit": 1}, "method": "One abrupt interface between two stoichiometric slabs in vacuum, at 0 K, with the film strained to the substrate. Indices are on the axes of each space group's standard setting. Each crystal was relaxed beforehand in r²SCAN+rVV10 in VASP. The learned potential PET-MAD ranked its faces and endings, and with D3 chose the arrangement, and but for magnetic metals and some other magnets set the film's thinning and inner displacements and each slab's far face, which DFT holds as they are. r²SCAN+rVV10 in our DFT code (PAW, 480 eV, dipole correction) relaxed up to 6 Å on each side of the interface, and the same atoms of each slab alone, for up to three pairs of endings. The values are those of the pair with the highest work of separation less the cost of its two cuts, which is the potential's less what the bare slabs gain in DFT. Band edges are those of the unstrained bulk crystals in HSE06, plus any spin–orbit shift from r²SCAN in VASP, lined up by the atoms' potentials in each slab's middle, and followed to the interface along any field there.", "check_against_measurements": {"summary": "The valence offsets were compared with published measurements on 103 pairs, whatever face was measured, and the conduction offsets on 40, many of them derived from measured gaps. They were 0.91 and 0.93 eV off (root mean square). Half of the valence offsets were within 0.38 eV, but 19 missed by over 1 eV, and the worst by 3.9 eV. Sorted afterwards, those with a face that is said to be made neutral by a partly filled plane, or with a warning of a field, did no better than predicting no change, and those with a gap of over 6 eV were about 1.2 eV off. The work and the dipole are unchecked. About a fifth of the library was added after this comparison: most of its magnets, ordered alloys and semimetals, every crystal of over 24 atoms, and those with Pr, Nd or a noble gas.", "properties": {"valence offset": {"bar": "missed, with a mean error in a change of 0.92 eV, against a bar of 0.35 and 1.76 for predicting no change", "least_change_taken_as_resolved": "0.95 eV"}, "conduction offset": {"bar": "missed, with a mean error in a change of 0.70 eV, against a bar of 0.35 and 1.42 for predicting no change", "least_change_taken_as_resolved": "0.95 eV"}}}, "known_limit": "Where our DFT code holds a lanthanide's 4f shell in the core, it uses pslibrary's PAW files with an added f projector. That projector was set by agreement with VASP, so a repeat in VASP isn't wholly independent. Our DFT code often warns that a k-mesh, which is shifted off Γ, lacks the crystal's symmetry. For 107 bulk crystals with that warning, the HSE06 gaps were within 0.1 eV of VASP's. Its effect on the slabs is untested.", "warnings": ["The 4f electrons of Dy are held in the core, as for a trivalent atom, by pslibrary's PAW files with an added f projector that was set by agreement with VASP.", "Nothing tests how far the two crystals would react in time, or whether this interface could be grown. Other faces, endings or oxygen contents can give very different values."], "caution": "Some of these results are doubtful; see the notes after them.", "substrate": {"formula": "KDyS2", "space_group": "R-3m", "lattice_lengths_A": [4.018, 4.018, 21.822], "face": "(10-11)", "cells_in_the_ending": 2, "outer_planes_before_relaxing": "K, S₂ at 0.8 Å, Dy₂ at 1.7 Å, S₂ at 2.6 Å", "on_the_relaxed_bare_face": "each element's outermost atom lies at a depth of 0.0 Å for K, 0.9 Å for S and 2.0 Å for Dy", "hse06_gap_eV": 3.16, "r2scan_rvv10_gap_without_spin_orbit_coupling_eV": 2.63, "spin_orbit_coupling_included": true, "bare_ionisation_energy_eV": 5.06, "bare_electron_affinity_eV": 1.9}, "film": {"formula": "CaCN2", "space_group": "R-3m", "lattice_lengths_A": [3.667, 3.667, 14.834], "face": "(01-12)", "cells_in_the_ending": 1, "outer_planes_before_relaxing": "N, CaC at 0.5 Å, N at 1.0 Å, N at 2.9 Å", "on_the_relaxed_bare_face": "each element's outermost atom lies at a depth of 0.0 Å for N, 0.5 Å for C and 0.5 Å for Ca", "note": "The lattice lengths are the unstrained crystal's, and the bare levels the strained film's.", "hse06_gap_eV": 4.85, "r2scan_rvv10_gap_without_spin_orbit_coupling_eV": 3.92, "spin_orbit_coupling_included": false, "bare_ionisation_energy_eV": 5.44, "bare_electron_affinity_eV": 0.58}, "fit": "6 cells of CaCN₂(01-12) on 4 of KDyS₂(10-11), with [2-1-10] along [01-1-1], in 118.4 Å² and 264 atoms; the film is strained by +4.3% and −4.1% in the plane and +0.5% along its normal", "values": {"valence_offset_eV": -0.2, "conduction_offset_eV": 1.49, "work_of_separation_J_per_m2": 0.44, "shortest_distance_across_A": 2.39, "interface_dipole_eV": 0.17, "alignment": "straddling (type I), with the lower conduction edge in KDyS₂ and the higher valence edge in KDyS₂"}, "standard_errors": {}, "definitions": {"valence_offset_eV": "The film's valence edge less the substrate's.", "conduction_offset_eV": "The film's conduction edge less the substrate's.", "work_of_separation_J_per_m2": "The energy to part the interface into two relaxed slabs, with the film still strained.", "shortest_distance_across_A": "The shortest distance between an atom of the substrate and one of the film.", "interface_dipole_eV": "How far joining raises the film's levels against the substrate's, from where a common vacuum level puts them."}, "search": ["the learned potential PET-MAD, with D3's dispersion, relaxed 32 placings, and has a work of separation of 0.47 J/m² for this one", "KDyS₂(10-11) is made neutral by a partly filled outer plane, and ends, before relaxing and in 2 cells of its face, in K, S₂ at 0.8 Å, Dy₂ at 1.7 Å, S₂ at 2.6 Å", "CaCN₂ ends, before relaxing and in one cell of its face, in N, CaC at 0.5 Å, N at 1.0 Å, N at 2.9 Å", "the potential has no spin, and was given Y in place of Dy"], "other_endings": [], "bonding": "shortest distance across 2.39 Å (N–Dy, the film's atom first); contacts within 1.17 times their covalent radii and 0.7 Å of both atoms' shortest: N–Dy 1.7 per nm² at 2.39–2.42 Å, C–K 2.5 per nm² at 2.70–3.04 Å, Ca–S 2.5 per nm² at 2.76–3.22 Å, N–K 4.2 per nm² at 2.84–3.00 Å, Ca–K 0.8 per nm² at 3.33 Å, Ca–Dy 0.8 per nm² at 3.87 Å", "structure": {"cell_A": [[-2.009, 7.366, 0.0], [-14.064, -7.366, 0.0], [0.0, 0.0, 56.0]], "symbols": "K S S Dy Dy S S K K S S Dy Dy S S K K S S Dy Dy S S K K S S Dy Dy S S K K S S Dy Dy S S K K S S Dy Dy S S K K S S Dy Dy S S K K S S Dy Dy S S K K S S Dy Dy S S K K S S Dy Dy S S K K S S Dy Dy S S K K S S Dy Dy S S K N Ca C N N Ca C N N Ca C N N Ca C N N Ca C N N Ca C N N Ca C N N Ca C N N Ca C N N Ca C N N Ca C N N Ca C N N Ca C N N Ca C N N Ca C N N Ca C N N Ca C N N Ca C N N Ca C N N Ca C N N Ca C N N Ca C N N Ca C N N Ca C N N Ca C N N Ca C N N Ca C N N Ca C N N Ca C N N Ca C N N Ca C N N Ca C N N Ca C N N Ca C N N Ca C N N Ca C N N Ca C N N Ca C N N Ca C N N Ca C N N Ca C N N Ca C N", "substrate_atoms": 96, "positions_from_the_learned_potential_A": [[-6.05, 4.33, 7.62], [-2.04, -0.92, 8.5], [-5.99, -0.85, 8.45], [-8.05, 0.42, 9.53], [-4.0, 0.5, 9.57], [-6.05, 2.29, 10.25], [-1.99, 2.23, 10.31], [-3.98, 4.55, 11.03], [-6.07, -2.8, 11.01], [-2.0, 6.88, 12.01], [-4.03, -0.49, 12.02], [-6.03, 1.24, 12.85], [-2.01, 1.22, 12.85], [-4.02, 2.86, 13.77], [-8.04, 2.86, 13.77], [-2.01, 5.17, 14.58], [-6.03, 5.17, 14.58], [-6.03, 0.12, 15.38], [-2.01, 0.12, 15.38], [-4.02, 1.76, 16.29], [-8.04, 1.76, 16.29], [-2.01, 3.41, 17.21], [-6.03, 3.41, 17.21], [-6.03, -1.64, 18.01], [-4.02, 5.72, 18.01], [-4.02, 0.67, 18.82], [-8.04, 0.67, 18.82], [-2.01, 2.31, 19.73], [-6.03, 2.31, 19.73], [-8.04, 3.96, 20.64], [-4.02, 3.96, 20.64], [-4.02, -1.1, 21.45], [-2.01, 6.27, 21.45], [-2.01, 1.21, 22.26], [-6.03, 1.21, 22.26], [-8.09, 2.89, 23.22], [-4.03, 2.81, 23.12], [-6.0, 4.56, 23.98], [-2.02, 4.52, 23.97], [-1.96, -0.59, 24.84], [-6.12, -0.46, 24.98], [-8.07, 1.94, 25.82], [-4.02, 1.67, 25.57], [-5.99, 3.52, 26.39], [-2.02, 3.4, 26.35], [-3.93, 4.43, 27.79], [-5.68, -2.14, 27.51], [-3.16, -0.16, 27.99], [-12.08, -3.04, 7.62], [-10.08, -0.92, 8.5], [-14.03, -0.85, 8.45], [-14.08, -6.94, 9.53], [-12.04, 0.5, 9.57], [-12.07, -5.08, 10.25], [-10.03, 2.23, 10.31], [-10.0, -2.82, 11.03], [-14.11, -2.8, 11.01], [-8.03, -0.49, 12.01], [-12.07, -0.49, 12.02], [-12.06, -6.12, 12.85], [-10.04, 1.22, 12.85], [-10.05, -4.5, 13.77], [-14.06, -4.5, 13.77], [-8.04, -2.19, 14.58], [-12.06, -2.19, 14.58], [-14.06, 0.12, 15.38], [-10.05, 0.12, 15.38], [-12.06, 1.76, 16.29], [-14.06, -5.6, 16.29], [-8.04, -3.95, 17.21], [-12.06, -3.95, 17.21], [-14.06, -1.64, 18.01], [-10.05, -1.64, 18.01], [-12.06, 0.67, 18.82], [-14.06, -6.7, 18.82], [-10.05, 2.31, 19.73], [-12.06, -5.05, 19.73], [-14.06, -3.41, 20.64], [-10.05, -3.41, 20.64], [-12.06, -1.1, 21.45], [-8.04, -1.1, 21.45], [-10.05, 1.21, 22.26], [-12.06, -6.15, 22.26], [-14.02, -4.53, 23.18], [-10.03, -4.46, 23.28], [-12.09, -2.88, 24.1], [-8.03, -2.79, 24.14], [-10.01, -0.44, 25.0], [-14.06, -0.57, 24.92], [-14.11, -5.72, 25.7], [-11.96, 1.89, 25.82], [-12.13, -4.01, 26.75], [-7.97, -3.6, 26.9], [-10.27, -2.23, 27.44], [-14.25, -2.51, 27.5], [-12.57, -0.11, 27.99], [-7.5, -3.08, 48.38], [-6.67, -0.87, 47.86], [-8.6, -3.31, 47.92], [-4.7, -2.31, 47.44], [-6.99, -0.96, 45.5], [-5.05, -2.41, 44.99], [-8.07, -1.18, 44.96], [-10.15, 2.28, 44.42], [-5.51, -2.48, 42.56], [-9.57, -1.56, 42.02], [-6.56, -2.79, 42.02], [-7.61, -3.1, 41.48], [-9.86, -1.58, 39.63], [-7.9, -3.12, 39.08], [-5.89, -0.66, 39.08], [-7.95, 2.71, 38.54], [-8.19, -3.14, 36.69], [-7.24, -0.99, 36.15], [-9.25, -3.44, 36.15], [-5.28, -2.53, 35.61], [-7.65, -1.13, 33.74], [-5.71, -2.6, 33.23], [-8.69, -1.45, 33.18], [-10.78, 2.01, 32.74], [-6.25, -2.83, 30.83], [-9.94, -1.86, 30.17], [-7.09, -3.25, 30.06], [-7.97, -3.68, 29.3], [-4.48, 5.51, 48.38], [-1.64, 0.35, 47.86], [-5.59, 5.29, 47.92], [-15.75, -1.08, 47.44], [-1.97, 0.27, 45.5], [-2.04, 6.19, 44.99], [-3.05, 0.05, 44.96], [-5.13, 3.51, 44.42], [-2.49, 6.11, 42.56], [-4.55, -0.33, 42.02], [-3.55, 5.81, 42.02], [-4.6, 5.5, 41.48], [-4.84, -0.35, 39.63], [-4.89, 5.48, 39.08], [-0.87, 0.57, 39.08], [-2.93, 3.94, 38.54], [-5.18, 5.46, 36.69], [-2.22, 0.24, 36.15], [-6.23, 5.15, 36.15], [-2.26, 6.07, 35.61], [-2.64, 0.13, 33.67], [-2.64, 6.11, 33.18], [-3.76, -0.11, 33.21], [-5.78, 3.33, 32.72], [-3.05, 6.29, 30.73], [-5.37, -0.52, 30.4], [-4.23, 5.97, 30.57], [-3.37, -1.73, 30.4], [-13.53, -0.63, 48.38], [-12.69, 1.58, 47.86], [-14.63, -0.85, 47.92], [-10.73, 0.14, 47.44], [-13.02, 1.5, 45.5], [-11.08, 0.05, 44.99], [-12.09, -6.09, 44.96], [-14.17, -2.63, 44.42], [-11.53, -0.03, 42.56], [-13.59, -6.47, 42.02], [-12.59, -0.33, 42.02], [-13.64, -0.64, 41.48], [-13.88, -6.49, 39.63], [-13.93, -0.66, 39.08], [-11.92, 1.8, 39.08], [-11.97, -2.2, 38.54], [-14.22, -0.68, 36.69], [-13.27, 1.46, 36.15], [-15.28, -0.99, 36.15], [-11.31, -0.07, 35.61], [-13.61, 1.22, 33.73], [-11.65, -0.26, 33.23], [-12.7, -6.24, 33.21], [-14.84, -2.81, 32.52], [-11.85, -0.39, 30.77], [-13.91, -6.4, 30.31], [-13.06, -0.54, 30.6], [-14.23, -0.64, 30.33], [-8.5, 0.6, 48.38], [-7.67, 2.81, 47.86], [-9.61, 0.37, 47.92], [-5.7, 1.37, 47.44], [-8.0, 2.72, 45.5], [-6.06, 1.28, 44.99], [-9.07, 2.5, 44.96], [-9.15, -1.4, 44.42], [-6.51, 1.2, 42.56], [-10.58, 2.12, 42.02], [-7.56, 0.9, 42.02], [-8.62, 0.59, 41.48], [-10.87, 2.1, 39.63], [-8.91, 0.56, 39.08], [-6.9, 3.02, 39.08], [-6.95, -0.97, 38.54], [-9.2, 0.54, 36.69], [-8.24, 2.69, 36.15], [-10.25, 0.24, 36.15], [-6.28, 1.16, 35.61], [-8.64, 2.56, 33.79], [-6.73, 1.12, 33.22], [-9.71, 2.29, 33.28], [-9.73, -1.76, 32.6], [-7.04, 1.16, 30.74], [-10.89, 1.79, 30.44], [-8.11, 0.77, 30.25], [-9.15, 0.35, 29.78], [-3.48, 1.83, 48.38], [-2.65, 4.04, 47.86], [-4.58, 1.6, 47.92], [-14.75, -4.77, 47.44], [-2.97, 3.95, 45.5], [-1.03, 2.5, 44.99], [-4.05, 3.73, 44.96], [-4.12, -0.18, 44.42], [-1.49, 2.43, 42.56], [-5.55, 3.35, 42.02], [-2.54, 2.12, 42.02], [-3.59, 1.81, 41.48], [-5.84, 3.33, 39.63], [-3.88, 1.79, 39.08], [-1.88, 4.25, 39.08], [-1.93, 0.26, 38.54], [-4.18, 1.77, 36.69], [-3.22, 3.92, 36.15], [-5.23, 1.47, 36.15], [-1.26, 2.38, 35.61], [-3.59, 3.86, 33.69], [-1.7, 2.37, 33.14], [-4.69, 3.6, 33.21], [-4.87, -0.34, 32.75], [-1.86, 2.34, 30.45], [-5.94, 3.3, 30.34], [-3.02, 1.95, 30.2], [-4.15, 1.58, 29.96], [-12.52, -4.31, 48.38], [-11.69, -2.1, 47.86], [-13.62, -4.54, 47.92], [-9.72, -3.54, 47.44], [-12.02, -2.19, 45.5], [-10.08, -3.63, 44.99], [-13.09, -2.41, 44.96], [-13.16, -6.31, 44.42], [-10.53, -3.71, 42.56], [-14.6, -2.79, 42.02], [-11.58, -4.01, 42.02], [-12.64, -4.32, 41.48], [-14.89, -2.81, 39.63], [-12.93, -4.35, 39.08], [-10.92, -1.89, 39.08], [-12.98, 1.49, 38.54], [-13.22, -4.37, 36.69], [-12.26, -2.22, 36.15], [-14.27, -4.67, 36.15], [-10.3, -3.75, 35.61], [-12.7, -2.44, 33.67], [-10.73, -3.9, 33.18], [-13.77, -2.62, 33.09], [-13.81, -6.32, 32.68], [-10.93, -4.12, 30.71], [-1.39, 4.72, 30.08], [-11.59, -4.58, 29.79], [-12.23, -5.09, 28.87]], "relaxed_positions_A": [[-6.05, 4.33, 7.62], [-2.04, -0.92, 8.5], [-5.99, -0.85, 8.45], [-8.05, 0.42, 9.53], [-4.0, 0.5, 9.57], [-6.05, 2.29, 10.25], [-1.99, 2.23, 10.31], [-3.98, 4.55, 11.03], [-6.07, -2.8, 11.01], [-2.0, 6.88, 12.01], [-4.03, -0.49, 12.02], [-6.03, 1.24, 12.85], [-2.01, 1.22, 12.85], [-4.02, 2.86, 13.77], [-8.04, 2.86, 13.77], [-2.01, 5.17, 14.58], [-6.03, 5.17, 14.58], [-6.03, 0.12, 15.38], [-2.01, 0.12, 15.38], [-4.02, 1.76, 16.29], [-8.04, 1.76, 16.29], [-2.01, 3.41, 17.21], [-6.03, 3.41, 17.21], [-6.03, -1.64, 18.01], [-4.02, 5.72, 18.01], [-4.02, 0.67, 18.82], [-8.04, 0.67, 18.82], [-2.01, 2.31, 19.73], [-6.03, 2.31, 19.73], [-8.04, 3.96, 20.64], [-4.02, 3.96, 20.64], [-4.02, -1.1, 21.45], [-2.01, 6.27, 21.45], [-2.01, 1.21, 22.26], [-6.03, 1.21, 22.26], [-8.09, 2.88, 23.2], [-4.03, 2.81, 23.09], [-5.99, 4.55, 23.99], [-2.02, 4.52, 23.98], [-1.97, -0.58, 24.8], [-6.13, -0.46, 25.0], [-8.07, 1.94, 25.81], [-4.02, 1.67, 25.57], [-5.98, 3.5, 26.37], [-2.02, 3.39, 26.32], [-3.92, 4.37, 27.85], [-5.64, -2.16, 27.54], [-3.02, -0.16, 28.0], [-12.08, -3.04, 7.62], [-10.08, -0.92, 8.5], [-14.03, -0.85, 8.45], [-14.08, -6.94, 9.53], [-12.04, 0.5, 9.57], [-12.07, -5.08, 10.25], [-10.03, 2.23, 10.31], [-10.0, -2.82, 11.03], [-14.11, -2.8, 11.01], [-8.03, -0.49, 12.01], [-12.07, -0.49, 12.02], [-12.06, -6.12, 12.85], [-10.04, 1.22, 12.85], [-10.05, -4.5, 13.77], [-14.06, -4.5, 13.77], [-8.04, -2.19, 14.58], [-12.06, -2.19, 14.58], [-14.06, 0.12, 15.38], [-10.05, 0.12, 15.38], [-12.06, 1.76, 16.29], [-14.06, -5.6, 16.29], [-8.04, -3.95, 17.21], [-12.06, -3.95, 17.21], [-14.06, -1.64, 18.01], [-10.05, -1.64, 18.01], [-12.06, 0.67, 18.82], [-14.06, -6.7, 18.82], [-10.05, 2.31, 19.73], [-12.06, -5.05, 19.73], [-14.06, -3.41, 20.64], [-10.05, -3.41, 20.64], [-12.06, -1.1, 21.45], [-8.04, -1.1, 21.45], [-10.05, 1.21, 22.26], [-12.06, -6.15, 22.26], [-14.02, -4.54, 23.15], [-10.03, -4.46, 23.25], [-12.09, -2.89, 24.1], [-8.03, -2.79, 24.13], [-10.0, -0.43, 24.98], [-14.06, -0.57, 24.91], [-14.11, -5.72, 25.7], [-11.95, 1.89, 25.81], [-12.12, -4.02, 26.71], [-7.96, -3.61, 26.85], [-10.27, -2.23, 27.4], [-14.25, -2.54, 27.5], [-12.6, -0.13, 27.95], [-7.49, -3.08, 48.3], [-6.66, -0.87, 47.78], [-8.59, -3.3, 47.84], [-4.69, -2.31, 47.36], [-6.99, -0.96, 45.42], [-5.04, -2.4, 44.91], [-8.06, -1.18, 44.87], [-10.14, 2.28, 44.33], [-5.5, -2.48, 42.48], [-9.57, -1.56, 41.93], [-6.55, -2.78, 41.93], [-7.61, -3.09, 41.39], [-9.86, -1.58, 39.54], [-7.9, -3.12, 39.0], [-5.89, -0.66, 39.0], [-7.95, 2.72, 38.46], [-8.19, -3.13, 36.61], [-7.23, -0.99, 36.06], [-9.24, -3.44, 36.06], [-5.27, -2.52, 35.52], [-7.66, -1.11, 33.67], [-5.7, -2.58, 33.15], [-8.7, -1.45, 33.12], [-10.78, 2.0, 32.69], [-6.27, -2.81, 30.81], [-9.96, -1.89, 30.12], [-7.12, -3.24, 30.04], [-7.99, -3.67, 29.27], [-4.48, 5.51, 48.3], [-1.63, 0.36, 47.78], [-5.58, 5.29, 47.84], [-15.74, -1.08, 47.36], [-1.96, 0.27, 45.42], [-2.03, 6.19, 44.91], [-3.04, 0.05, 44.87], [-5.12, 3.51, 44.33], [-2.48, 6.12, 42.48], [-4.54, -0.33, 41.93], [-3.54, 5.81, 41.93], [-4.59, 5.5, 41.39], [-4.83, -0.35, 39.54], [-4.88, 5.48, 39.0], [-0.86, 0.57, 39.0], [-2.92, 3.94, 38.46], [-5.17, 5.46, 36.61], [-2.21, 0.24, 36.06], [-6.23, 5.15, 36.06], [-2.26, 6.07, 35.52], [-2.65, 0.13, 33.63], [-2.64, 6.12, 33.12], [-3.76, -0.1, 33.16], [-5.78, 3.34, 32.64], [-3.06, 6.32, 30.69], [-5.39, -0.52, 30.3], [-4.25, 5.99, 30.58], [-3.39, -1.71, 30.42], [-13.52, -0.62, 48.3], [-12.69, 1.58, 47.78], [-14.62, -0.85, 47.84], [-10.72, 0.15, 47.36], [-13.01, 1.5, 45.42], [-11.07, 0.05, 44.91], [-12.08, -6.09, 44.87], [-14.16, -2.63, 44.33], [-11.53, -0.02, 42.48], [-13.58, -6.47, 41.93], [-12.58, -0.33, 41.93], [-13.63, -0.64, 41.39], [-13.87, -6.49, 39.54], [-13.92, -0.66, 39.0], [-11.91, 1.8, 39.0], [-11.96, -2.19, 38.46], [-14.21, -0.68, 36.61], [-13.26, 1.47, 36.06], [-15.27, -0.99, 36.06], [-11.3, -0.07, 35.52], [-13.6, 1.2, 33.68], [-11.66, -0.27, 33.15], [-12.7, -6.23, 33.17], [-14.85, -2.82, 32.48], [-11.86, -0.4, 30.71], [-13.91, -6.38, 30.27], [-13.08, -0.54, 30.57], [-14.26, -0.66, 30.34], [-8.49, 0.6, 48.3], [-7.66, 2.81, 47.78], [-9.6, 0.38, 47.84], [-5.7, 1.37, 47.36], [-7.99, 2.73, 45.42], [-6.05, 1.28, 44.91], [-9.07, 2.51, 44.87], [-9.14, -1.4, 44.33], [-6.5, 1.21, 42.48], [-10.57, 2.12, 41.93], [-7.56, 0.9, 41.93], [-8.61, 0.59, 41.39], [-10.86, 2.1, 39.54], [-8.9, 0.57, 39.0], [-6.89, 3.03, 39.0], [-6.94, -0.97, 38.46], [-9.19, 0.55, 36.61], [-8.24, 2.69, 36.06], [-10.24, 0.24, 36.06], [-6.28, 1.16, 35.52], [-8.63, 2.58, 33.72], [-6.72, 1.14, 33.14], [-9.71, 2.29, 33.21], [-9.74, -1.79, 32.56], [-7.03, 1.21, 30.69], [-10.9, 1.78, 30.39], [-8.1, 0.76, 30.25], [-9.15, 0.32, 29.83], [-3.47, 1.83, 48.3], [-2.64, 4.04, 47.78], [-4.58, 1.61, 47.84], [-14.74, -4.76, 47.36], [-2.97, 3.95, 45.42], [-1.03, 2.51, 44.91], [-4.04, 3.73, 44.87], [-4.12, -0.17, 44.33], [-1.48, 2.43, 42.48], [-5.55, 3.35, 41.93], [-2.53, 2.13, 41.93], [-3.59, 1.82, 41.39], [-5.84, 3.33, 39.54], [-3.88, 1.8, 39.0], [-1.87, 4.25, 39.0], [-1.92, 0.26, 38.46], [-4.17, 1.78, 36.61], [-3.21, 3.92, 36.06], [-5.22, 1.47, 36.06], [-1.25, 2.39, 35.52], [-3.6, 3.88, 33.63], [-1.73, 2.37, 33.07], [-4.69, 3.61, 33.14], [-4.87, -0.32, 32.7], [-1.87, 2.33, 30.46], [-5.94, 3.33, 30.24], [-3.03, 1.94, 30.21], [-4.16, 1.56, 29.96], [-12.51, -4.31, 48.3], [-11.68, -2.1, 47.78], [-13.62, -4.53, 47.84], [-9.71, -3.54, 47.36], [-12.01, -2.18, 45.42], [-10.07, -3.63, 44.91], [-13.09, -2.4, 44.87], [-13.16, -6.31, 44.33], [-10.52, -3.71, 42.48], [-14.59, -2.79, 41.93], [-11.57, -4.01, 41.93], [-12.63, -4.32, 41.39], [-14.88, -2.81, 39.54], [-12.92, -4.34, 39.0], [-10.91, -1.88, 39.0], [-12.97, 1.49, 38.46], [-13.21, -4.36, 36.61], [-12.25, -2.22, 36.06], [-14.26, -4.67, 36.06], [-10.29, -3.75, 35.52], [-12.7, -2.45, 33.64], [-10.75, -3.91, 33.11], [-13.78, -2.63, 33.06], [-13.81, -6.3, 32.65], [-10.94, -4.15, 30.69], [-1.43, 4.71, 30.02], [-11.58, -4.62, 29.75], [-12.21, -5.13, 28.82]], "largest_force_eV_per_A": 0.062}, "notes_on_the_results": {"warnings": ["KDyS₂'s bare levels, and so the dipole, are those of its partly filled plane, and may be far from a real surface's. So may the line-up, where the crystals hardly bond.", "The joined cell has rearranged, moving an atom of N in CaCN₂ by 1.3 Å, and another search could end elsewhere."]}, "run_times": ["structure search with the learned potential PET-MAD and D3 (264 atoms): 1,002 s on 16 vCPUs (AMD EPYC).", "r²SCAN+rVV10 potentials and edges of a bulk crystal in our DFT code, 2 runs (4 atoms): 5 to 7 s each on 16 vCPUs (AMD EPYC).", "HSE06 band edges of a bulk crystal in our DFT code (4 atoms): 57 s on 16 vCPUs (AMD EPYC).", "HSE06 band edges of a bulk crystal in our DFT code (4 atoms): 8 s on 16 vCPUs (Intel Xeon).", "r²SCAN+rVV10 relaxation of a slab in our DFT code, 3 runs (96 to 264 atoms): 122 to 947 s each on 16 vCPUs (AMD EPYC, Intel Xeon).", "r²SCAN+rVV10 single point of a slab in our DFT code (264 atoms): 592 s on 60 vCPUs (Intel Xeon).", "r²SCAN+rVV10 single point of a slab in our DFT code, 2 runs (96 to 168 atoms): 102 to 104 s each on 16 vCPUs (AMD EPYC)."]}